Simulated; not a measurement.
{"property": "how strain changes a point defect's energies", "host": "wurtzite GaN", "formula": "GaN", "defect": "Be on a site of Ga", "symbol": "Be_Ga", "method": "Plane-wave PAW DFT, in a supercell of 300 sites with one k-point at Γ, Gaussian smearing of 0.01 eV and no symmetry, at 0 K and without vibrations, dispersion or spin–orbit coupling. Each charge starts from its own lowest site, structure and spin, which a search of many sites, rebonded shapes and random moves had found in r²SCAN and HSE06, without strain and with an older build. HSE06 relaxed the atoms to 0.005 eV/Å without strain, and to 0.01 at each strain of the series. DD-r²SCAN and r²SCAN each moved the atoms again, without strain. Each method has its own lattice and elastic constants, and its cutoff's middle is 510 eV in HSE06, 570 eV in DD-r²SCAN and 570 eV in r²SCAN. DD-r²SCAN is a dielectric-dependent global hybrid on r²SCAN, whose 18.4% of exact exchange is the inverse of r²SCAN's optical permittivity. G₀W₀ gives only the slope of the host's gap, on r²SCAN's orbitals and lattice and among 6×6×2 k-points, and warned that its gap or screening isn't converged. Each relaxed cell was searched for lower electronic states, with an open shell's net spin held. A strained one starts from the unstrained structure and magnetic order, so another form may come lower under strain. Dipoles come from the stress less the perfect supercell's, averaged over the defect's own symmetry. Charged formation energies have Kumagai and Oba's correction, with r²SCAN's static permittivity and its slope in the strain. Their dipoles take the band edge's own slope, in place of the program's estimated offset.", "known_error": "Against measurements, and as a share of their mean size, HSE06 missed the volumes of 12 dopants in Si, Ge, GaAs and diamond by 20% on average, the pressure shifts of 16 levels in Si, Ge, GaAs and InP by 19%, and the traceless dipoles of 6 defects in Si and diamond by 26%, with every clear sign right. Most of those levels' shifts are largely the band's own. No other host was checked, and so no oxide or nitride.", "definitions": "Strain and stress are positive in tension. The conventional cell's a lies along x and its b in the plane of x and y, and tensors are listed as xx, yy, zz, yz, xz and xy. The elastic dipole is minus the formation energy's slope in the strain, with the atoms' chemical potentials fixed. The relaxation volume is that energy's slope in the pressure, where 1 Å³ is 6.24 meV/GPa. It's the crystal's change of volume at a fixed number of sites. An atom's listed neighbours are only its nearest, and may leave out bonds that are over about a tenth longer. A charged defect's values depend on where its electrons go, and have the Fermi level tied to the valence band's top unless they name the conduction band. Where a strain splits either edge, dipoles and slopes take its mean, while the series takes the highest valence state and the lowest conduction one. Under biaxial strain the crystal is a film on the named plane with a free face, and under uniaxial stress a bar along the named direction with free sides, both by linear elasticity. The values hold only for the printed form and its copies under the host's symmetry. Any form on an unlike site or along an unlike bond (basal instead of along c, or the reverse) wasn't strained, though it can lie close in energy and have slopes of the other sign.", "notes": [], "host_crystal": {"space_group": "P6_3mc", "a_b_c_Å": {"HSE06": [3.185, 3.185, 5.178], "DD-r²SCAN": [3.171, 3.171, 5.157], "r²SCAN": [3.184, 3.184, 5.184]}, "volume_per_atom_Å3": {"HSE06": 11.37, "DD-r²SCAN": 11.23, "r²SCAN": 11.38}, "bulk_modulus_GPa": {"HSE06": 199, "DD-r²SCAN": 209, "r²SCAN": 196}, "elastic_constants_in_HSE06_GPa": {"C11": 368, "C12": 134, "C13": 96, "C33": 402, "C44": 101, "C66": 117}, "band_gap_eV": {"HSE06": 3.22, "DD-r²SCAN": 3.81, "r²SCAN": 2.37}, "gap_under_pressure_meV_per_GPa": {"HSE06": 38.6, "DD-r²SCAN": 37.6, "r²SCAN": 35.7, "G₀W₀": 46.2}, "dipole_to_add_per_unit_charge_for_the_conduction_band_in_HSE06_eV": [5.9, 5.9, 11.2, 0.0, 0.0, 0.0]}, "states": [{"charge": 0, "net_spin_μB": 1, "structure_in_HSE06": {"point_group_within_0.04_Å": "3m", "in_words": "One Be has 3 N at 1.72 Å, and lies 0.44 Å from a site of Ga, which in the perfect crystal has 4 neighbours at a mean 1.95 Å. The largest moments, in μB, are 0.70 on N.", "nearest_atoms_Å": ["Be 0.00 0.00 0.00", "N -1.48 0.85 -0.18", "N 1.48 0.85 -0.18", "N 0.00 -1.71 -0.18", "N 0.00 0.00 2.64"]}, "Bader_charges_and_volumes_in_HSE06": "Be +1.72 e and 1.8 Å³; the perfect host's Ga +1.69 e and 9.1 Å³; the perfect host's N -1.69 e and 13.7 Å³", "elastic_dipole_eV": {"HSE06": [-5.7, -5.7, -1.2, 0.0, 0.0, 0.0], "DD-r²SCAN": [-5.6, -5.6, -1.2, 0.0, 0.0, 0.0], "r²SCAN": [-5.9, -5.9, -3.3, 0.0, 0.0, 0.0]}, "relaxation_volume_Å3": {"HSE06": -3.4, "DD-r²SCAN": -3.2, "r²SCAN": -4.1}, "slopes_of_the_formation_energy": {"meV_per_%_of_biaxial_strain": {"(0 0 1)": {"HSE06": 108, "DD-r²SCAN": 106, "r²SCAN": 102}}, "meV_per_%_of_strain_under_uniaxial_stress": {"[1 0 0]": {"HSE06": 37, "DD-r²SCAN": 36, "r²SCAN": 35}}}}, {"charge": -1, "net_spin_μB": 0, "structure_in_HSE06": {"point_group_within_0.1_Å": "3m", "in_words": "One Be has 4 N at 1.83 Å, and lies on a site of Ga, which in the perfect crystal has 4 neighbours at a mean 1.95 Å.", "nearest_atoms_Å": ["Be 0.00 0.00 0.00", "N -1.50 0.86 -0.60", "N 0.00 0.00 1.83", "N 1.50 0.86 -0.60", "N 0.00 -1.73 -0.60"]}, "Bader_charges_and_volumes_in_HSE06": "Be +1.72 e and 1.7 Å³", "elastic_dipole_eV": {"HSE06": [-9.5, -9.5, -6.7, 0.0, 0.0, 0.0], "DD-r²SCAN": [-9.6, -9.6, -6.6, 0.0, 0.0, 0.0], "r²SCAN": [-9.7, -9.7, -6.6, 0.0, 0.0, 0.0]}, "relaxation_volume_Å3": {"HSE06": -6.9, "DD-r²SCAN": -6.6, "r²SCAN": -7.1}, "relaxation_volume_with_the_Fermi_level_at_the_conduction_band_Å3": {"HSE06": -13.1, "DD-r²SCAN": -12.6, "r²SCAN": -12.8}, "slopes_of_the_formation_energy": {"meV_per_%_of_biaxial_strain": {"(0 0 1)": {"HSE06": 159, "DD-r²SCAN": 160, "r²SCAN": 163}}, "meV_per_%_of_strain_under_uniaxial_stress": {"[1 0 0]": {"HSE06": 54, "DD-r²SCAN": 54, "r²SCAN": 55}}}}], "levels": [{"transition": "(0/-1)", "notes": ["In r²SCAN it lies outside the gap."], "above_the_valence_band_eV": {"HSE06": 0.41, "DD-r²SCAN": 0.67, "r²SCAN": -0.06}, "growth_of_its_distance_from_the_valence_band_meV_per_GPa": {"HSE06": -22, "DD-r²SCAN": -22, "r²SCAN": -18}, "growth_of_its_distance_from_the_conduction_band_meV_per_GPa": {"HSE06": 61, "DD-r²SCAN": 59, "r²SCAN": 54}}], "agreement_of_the_methods": "Each of the defect's volumes and slopes has 3 methods. Of the 9 that aren't close to zero, they agree on every sign, and their range is a median 6% of the largest size. They agree on the order of the charges' volumes.", "series_in_HSE06": {"hydrostatic_pressure": {"volume_change_%": [-1.5, 0.0, 1.5], "pressure_GPa": [3.09, 0.0, -2.88], "band_gap_eV": [3.341, 3.225, 3.11], "charge_0": {"change_in_formation_energy_meV": [-68, 0, 58], "mean_distance_from_Be_to_its_3_nearest_N_Å": [1.705, 1.715, 1.724]}, "charge_-1": {"change_in_formation_energy_meV": [-134, 0, 124], "mean_distance_from_Be_to_its_4_nearest_N_Å": [1.816, 1.83, 1.844]}, "(0/-1)_above_the_valence_band_eV": [0.344, 0.411, 0.477]}, "biaxial_strain_on_(0 0 1)": {"strain_%": [-2.0, -1.0, 0.0, 1.0, 2.0], "stress_GPa": [-9.77, -4.71, 0.0, 4.37, 8.4], "volume_change_per_unit_strain": 1.52, "band_gap_eV": [3.321, 3.282, 3.225, 3.094, 2.944], "rise_of_the_valence_top_beyond_its_mean_slope_meV": [15, 4, 0, 62, 137], "charge_0": {"change_in_formation_energy_meV": [-227, -111, 0, 105, 205], "mean_distance_from_Be_to_its_3_nearest_N_Å": [1.68, 1.697, 1.715, 1.732, 1.75]}, "charge_-1": {"change_in_formation_energy_meV": [-357, -169, 0, 91, 157], "mean_distance_from_Be_to_its_4_nearest_N_Å": [1.802, 1.816, 1.83, 1.845, 1.86]}, "(0/-1)_above_the_valence_band_eV": [0.281, 0.352, 0.411, 0.396, 0.363]}, "uniaxial_stress_along_[1 0 0]": {"strain_%": [-1.0, 0.0, 1.0], "stress_GPa": [-3.15, 0.0, 3.02], "volume_change_per_unit_strain": 0.52, "band_gap_eV": [3.206, 3.225, 3.166], "rise_of_the_valence_top_beyond_its_mean_slope_meV": [39, 0, 36], "charge_0": {"change_in_formation_energy_meV": [-37, 0, 36], "mean_distance_from_Be_to_its_3_nearest_N_Å": [1.709, 1.715, 1.721]}, "charge_-1": {"change_in_formation_energy_meV": [-94, 0, 17], "mean_distance_from_Be_to_its_4_nearest_N_Å": [1.825, 1.83, 1.835]}, "(0/-1)_above_the_valence_band_eV": [0.354, 0.411, 0.392]}}, "run_times": ["HSE06 relaxation and search for lower states of the perfect supercell, in the DFT code (300 atoms): 44 s on one H100.", "HSE06 relaxation and search for lower states, in the DFT code, 2 runs (300 atoms): 43 to 44 s each on one H200.", "HSE06 relaxations and searches for lower states under strain of the perfect supercell, in the DFT code, 3 runs (300 atoms): 83 to 145 s each on one H200.", "HSE06 relaxations and searches for lower states under strain, in the DFT code, 2 runs (300 atoms): 285 s each on one H200.", "DD-r²SCAN relaxation and search for lower states of the perfect supercell, in the DFT code (300 atoms): 58 s on one H200.", "DD-r²SCAN relaxation and search for lower states, in the DFT code, 2 runs (300 atoms): 55 to 66 s each on one H200.", "r²SCAN relaxation and search for lower states of the perfect supercell, in the DFT code (300 atoms): 103 s on 32 vCPUs (AMD EPYC).", "r²SCAN relaxation and search for lower states, in the DFT code, 2 runs (300 atoms): 129 to 282 s each on 32 vCPUs (Intel Xeon)."]}